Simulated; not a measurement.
{"series": "Adsorption of the chlorosilanes on bare MgO(100), beyond DFT", "what_changes": "the number of Cl", "about": "These values are gathered from the members' own records, and the series may have further members that aren't given here. A pair of members is compared in the methods that have both. The methods disagree on it if two put it in opposite orders, each by more than any stated margin, and it's otherwise too close to tell if one is within that margin. Signs are counted likewise. A percentage is null where the mean size is within the margin. Agreement between methods doesn't show that they're right.", "quantities": [{"quantity": "adsorption energy, in eV", "methods_and_checks": ["Plane-wave PAW DFT, with one adsorbate in a periodic slab's cell. A learned potential proposed the poses, r²SCAN+rVV10 relaxed the best, and the other functionals took its lowest structure, which they relaxed again on metals and left as it was elsewhere, so another form may be lower in them. Each value is for the lowest structure found in which the adsorbate stays whole, counted from the clean slab and the free adsorbate, and is negative for binding. A member that reacted in every start, or in effect in its lowest structure, is missing. Reactions weren't searched for and no barrier was calculated, so a member with no remark on a lower product may be only metastable too. Members can also differ in their cell, as each one's coverage shows, and unlike surfaces in their slab's thickness and in how fully they're ended. The methods beyond DFT are single points on r²SCAN+rVV10's structures. The RPA takes the whole slab and PBEsol's orbitals, and rSE adds renormalised single excitations. A CCSD(T)-corrected value is RPA+rSE's on the slab, or failing that r²SCAN+rVV10's, plus CCSD(T)'s difference from it on a capped cluster."], "members": [{"member": "SiH4", "note": "0.7 per nm²; no bond to the surface; in r²SCAN+rVV10 its class is unchecked against measurements; in RPA+rSE its class is unchecked against measurements; a value beyond DFT has a doubt", "RPA+rSE": -0.31, "RPA": -0.16, "r²SCAN+rVV10": -0.34, "rev-vdW-DF2": -0.25, "RPBE-D3": -0.45, "HSE06-D3": -0.48, "ωB97M-V": -0.35}, {"member": "SiCl4", "note": "0.7 per nm²; Si bonded to the surface's O at 1.65 Å, with 1 Mg–O bond of the slab opened; in r²SCAN+rVV10 its class is unchecked against measurements; in RPA+rSE its class is unchecked against measurements", "RPA+rSE": -1.4, "RPA": -1.16, "r²SCAN+rVV10": -1.56, "rev-vdW-DF2": -1.27, "RPBE-D3": -1.39, "HSE06-D3": -2.01, "ωB97M-V": -1.61}], "agreement": {"margin": 0.05, "all methods": {"on_each_member's_sign": {"agree": 2, "disagree": 0}, "on_each_pair's_order": {"agree": 1, "disagree": 0}}, "RPA against RPA+rSE": {"on_each_member's_sign": {"agree": 2, "disagree": 0}, "on_each_pair's_order": {"agree": 1, "disagree": 0}, "mean_difference": 0.195, "mean_absolute_difference_as_percent_of_the_mean_size": 22.8, "mean_absolute_difference_in_changes_between_members_as_percent_of_their_mean_size": 8.3}, "r²SCAN+rVV10 against RPA+rSE": {"on_each_member's_sign": {"agree": 2, "disagree": 0}, "on_each_pair's_order": {"agree": 1, "disagree": 0}, "mean_difference": -0.095, "mean_absolute_difference_as_percent_of_the_mean_size": 11.1, "mean_absolute_difference_in_changes_between_members_as_percent_of_their_mean_size": 11.9}, "rev-vdW-DF2 against RPA+rSE": {"on_each_member's_sign": {"agree": 2, "disagree": 0}, "on_each_pair's_order": {"agree": 1, "disagree": 0}, "mean_difference": 0.095, "mean_absolute_difference_as_percent_of_the_mean_size": 11.1, "mean_absolute_difference_in_changes_between_members_as_percent_of_their_mean_size": 6.4}, "RPBE-D3 against RPA+rSE": {"on_each_member's_sign": {"agree": 2, "disagree": 0}, "on_each_pair's_order": {"agree": 1, "disagree": 0}, "mean_difference": -0.065, "mean_absolute_difference_as_percent_of_the_mean_size": 8.8, "mean_absolute_difference_in_changes_between_members_as_percent_of_their_mean_size": 13.8}, "HSE06-D3 against RPA+rSE": {"on_each_member's_sign": {"agree": 2, "disagree": 0}, "on_each_pair's_order": {"agree": 1, "disagree": 0}, "mean_difference": -0.39, "mean_absolute_difference_as_percent_of_the_mean_size": 45.6, "mean_absolute_difference_in_changes_between_members_as_percent_of_their_mean_size": 40.4}, "ωB97M-V against RPA+rSE": {"on_each_member's_sign": {"agree": 2, "disagree": 0}, "on_each_pair's_order": {"agree": 1, "disagree": 0}, "mean_difference": -0.125, "mean_absolute_difference_as_percent_of_the_mean_size": 14.6, "mean_absolute_difference_in_changes_between_members_as_percent_of_their_mean_size": 15.6}}}]}